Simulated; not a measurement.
{"material": "R-3m Y₂C(0001) on R-3c Al₂O₃(0001)", "family": "metals on semiconductors and insulators", "design": {"substrate": "Al2O3", "film": "Y2C", "fit": 1}, "method": "One abrupt interface between two stoichiometric slabs in vacuum, at 0 K, with the film strained to the substrate. Indices are on the axes of each space group's standard setting. Each crystal was relaxed beforehand in r²SCAN+rVV10 in VASP. The learned potential PET-MAD ranked its faces and endings, and with D3 chose the arrangement, and but for magnetic metals and some other magnets set the film's thinning and inner displacements and each slab's far face, which DFT holds as they are. r²SCAN+rVV10 in our DFT code (PAW, 480 eV, dipole correction) relaxed up to 6 Å on each side of the interface, and the same atoms of each slab alone, for up to three pairs of endings. The values are those of the pair with the highest work of separation less the cost of its two cuts, which is the potential's less what the bare slabs gain in DFT. Band edges are those of the unstrained bulk crystals in HSE06, plus any spin–orbit shift from r²SCAN in VASP, lined up by the atoms' potentials in each slab's middle, and followed to the interface along any field there.", "check_against_measurements": {"summary": "The barriers were compared with published measurements on 249 pairs, whatever face was measured and with a pair's two barriers related by its measured gap, and were 0.45 eV off for electrons and 0.53 for holes (root mean square), with the largest misses on wide gaps. Their differences between two substrates under one metal beat predicting none, though for electrons only narrowly without the gaps of over 5 eV, but those between two metals on one substrate didn't: they were 0.44 eV off against 0.38, though 70% of those measured at 0.2 eV or more had the right sign. The works were compared with those of 62 pairs, mostly from liquid drops on ceramics or glass and then raised by 28% (the median by which the solid metals' calculated surface energies exceed their liquids' measured surface tensions), and were 0.76 J/m² too high on average, most of all on nitrides, SiC and diamond, and their differences were worse than predicting none (1.04 against 0.54 J/m²). The dipole is unchecked. Where two metals' barriers were calculated to differ by 0.65 eV or more, the measured difference was typically a third of that, so a ranking of metals is the calculation's, and may not hold in real contacts. The 25 electron barriers that were calculated at 0.6 eV or less, with 1.5 eV or more for holes, were 0.5 eV too low on average. About a fifth of the library was added after this comparison: most of its magnets, ordered alloys and semimetals, every crystal of over 24 atoms, and those with Pr, Nd or a noble gas. Eleven electron barriers with those metals, seven of them Cr's, were then 0.77 eV off, or 0.43 without Cr on BN, which was 2.2 eV too low. Three more were stopped unfinished.", "properties": {"electron barrier": {"bar": "missed, with an error in a change of substrate of 0.63 eV, against a bar of 0.40 and 1.31 for predicting no change", "least_change_taken_as_resolved": "0.65 eV"}, "hole barrier": {"bar": "missed, with an error in a change of substrate of 0.80 eV, against a bar of 0.40 and 1.71 for predicting no change", "least_change_taken_as_resolved": "0.8 eV"}}, "failed": {"a barrier's change between two metals on one substrate": "an error of 0.44 eV, against a bar of 0.40 and 0.38 for predicting no change", "work of separation": "an error in a change of 1.04 J/m², against a bar of 0.45 and 0.54 for predicting no change"}}, "known_limit": "Against measurements of liquid metals on crystals with a gap, this method's works of separation did worse than predicting no change. They are those of ideal, clean faces, and can be many times the measured ones, above all on diamond, SiC and nitrides. Our DFT code often warns that a k-mesh, which is shifted off Γ, lacks the crystal's symmetry. For 107 bulk crystals with that warning, the HSE06 gaps were within 0.1 eV of VASP's. Its effect on the slabs is untested.", "warnings": ["Nothing tests how far the two crystals would react in time, or whether this interface could be grown. Other faces, endings or oxygen contents can give very different values."], "caution": "Some of these results are doubtful; see the notes after them.", "substrate": {"formula": "Al2O3", "space_group": "R-3c", "lattice_lengths_A": [4.749, 4.749, 12.952], "face": "(0001)", "cells_in_the_ending": 1, "outer_planes_before_relaxing": "Al, O₃ at 0.8 Å, Al at 1.7 Å, Al at 2.2 Å", "on_the_relaxed_bare_face": "each element's outermost atom lies at a depth of 0.0 Å for Al and 0.2 Å for O", "hse06_gap_eV": 8.2, "r2scan_rvv10_gap_without_spin_orbit_coupling_eV": 7.18, "spin_orbit_coupling_included": false, "bare_ionisation_energy_eV": 7.6, "bare_electron_affinity_eV": -0.6}, "film": {"formula": "Y2C", "space_group": "R-3m", "lattice_lengths_A": [3.61, 3.61, 18.305], "face": "(0001)", "cells_in_the_ending": 1, "outer_planes_before_relaxing": "Y, C at 1.3 Å, Y at 2.7 Å", "on_the_relaxed_bare_face": "each element's outermost atom lies at a depth of 0.0 Å for Y and 1.2 Å for C", "note": "The lattice lengths are the unstrained crystal's, and the bare levels the strained film's.", "bare_work_function_eV": 4.04}, "fit": "7 cells of Y₂C(0001) on 4 of Al₂O₃(0001), with [5-4-10] along [1-210], in 78.1 Å² and 202 atoms; the film is strained by −0.6% and −0.6% in the plane and +0.7% along its normal", "values": {"electron_barrier_eV": 2.68, "hole_barrier_eV": 5.51, "work_of_separation_J_per_m2": 1.64, "shortest_distance_across_A": 2.71, "interface_dipole_eV": 1.95}, "standard_errors": {}, "definitions": {"electron_barrier_eV": "The substrate's conduction edge less the Fermi level.", "hole_barrier_eV": "The Fermi level less the substrate's valence edge.", "work_of_separation_J_per_m2": "The energy to part the interface into two relaxed slabs, with the film still strained.", "shortest_distance_across_A": "The shortest distance between an atom of the substrate and one of the film.", "interface_dipole_eV": "How far joining raises the film's levels against the substrate's, from where a common vacuum level puts them."}, "search": ["the learned potential PET-MAD, with D3's dispersion, relaxed 32 placings, and has a work of separation of 1.62 J/m² for this one", "Al₂O₃ ends, before relaxing and in one cell of its face, in Al, O₃ at 0.8 Å, Al at 1.7 Å, Al at 2.2 Å", "Y₂C ends, before relaxing and in one cell of its face, in Y, C at 1.3 Å, Y at 2.7 Å"], "other_endings": [], "bonding": "shortest distance across 2.71 Å (Y–O, the film's atom first); contacts within 1.17 times their covalent radii and 0.7 Å of both atoms' shortest: Y–O 9.0 per nm² at 2.71–2.97 Å, Y–Al 11.5 per nm² at 2.78–3.36 Å", "structure": {"cell_A": [[9.498, 0.0, 0.0], [-4.749, 8.226, 0.0], [0.0, 0.0, 40.32]], "symbols": "Al O O O Al Al O O O Al Al O O O Al Al O O O Al Al O O O Al Al O O O Al Al O O O Al Al O O O Al Al O O O Al Al O O O Al Al O O O Al Al O O O Al Al O O O Al Al O O O Al Al O O O Al Al O O O Al Al O O O Al Al O O O Al Al O O O Al Al O O O Al Al O O O Al Al O O O Al Al O O O Al Al O O O Al Al O O O Al Al O O O Al Al O O O Al Al O O O Al Al O O O Al Al O O O Al Al O O O Al Al O O O Al Y C Y Y C Y Y C Y Y C Y Y C Y Y C Y Y C Y Y C Y Y C Y Y C Y Y C Y Y C Y Y C Y Y C Y", "substrate_atoms": 160, "positions_from_the_learned_potential_A": [[0.0, 2.74, 6.8], [0.8, 1.27, 6.99], [0.87, 4.17, 6.99], [3.07, 2.78, 6.99], [2.37, 1.37, 7.88], [7.12, 4.11, 8.14], [1.64, 0.09, 9.14], [3.85, 1.37, 9.14], [1.63, 2.65, 9.14], [0.0, 2.74, 10.02], [2.37, 1.37, 10.47], [0.73, 4.0, 11.32], [-1.45, 2.74, 11.32], [0.73, 1.48, 11.32], [2.37, 4.11, 12.16], [0.0, 2.74, 12.64], [1.65, 2.85, 13.48], [-0.92, 4.11, 13.48], [4.02, 1.26, 13.48], [2.37, 1.37, 14.32], [0.0, 0.0, 14.8], [3.1, 2.63, 15.64], [0.92, 1.37, 15.64], [3.1, 0.11, 15.64], [-0.0, 2.74, 16.47], [2.37, 1.37, 16.96], [-0.73, 1.48, 17.79], [1.45, 2.74, 17.79], [-0.73, 4.0, 17.79], [2.37, 4.11, 18.62], [0.01, 2.75, 19.13], [0.74, 1.25, 19.96], [0.9, 4.13, 19.93], [3.09, 2.82, 19.97], [2.35, 1.42, 21.06], [9.49, 0.01, 21.23], [1.56, 0.07, 22.19], [3.89, 1.37, 22.19], [1.63, 2.73, 22.13], [-0.07, 2.76, 22.61], [-2.37, 6.86, 6.8], [-1.57, 5.38, 6.99], [3.25, 0.06, 6.99], [0.7, 6.89, 6.99], [0.0, 5.48, 7.88], [4.75, 8.23, 8.14], [-0.74, 4.2, 9.14], [1.48, 5.48, 9.14], [-0.74, 6.76, 9.14], [-2.37, 6.85, 10.02], [-0.0, 5.48, 10.47], [-1.65, 8.11, 11.32], [-3.83, 6.85, 11.32], [-1.65, 5.6, 11.32], [-0.0, 8.23, 12.16], [-2.37, 6.85, 12.64], [-0.73, 6.97, 13.48], [-3.29, 8.23, 13.48], [1.65, 5.37, 13.48], [-0.0, 5.48, 14.32], [-2.37, 4.11, 14.8], [0.73, 6.74, 15.64], [-1.45, 5.48, 15.64], [0.73, 4.22, 15.64], [-2.37, 6.85, 16.47], [0.0, 5.48, 16.96], [-3.1, 5.6, 17.79], [-0.92, 6.85, 17.79], [-3.1, 8.11, 17.79], [4.79, 0.0, 18.65], [-2.37, 6.87, 18.97], [-1.66, 5.53, 20.07], [-1.56, 8.15, 20.11], [0.71, 6.97, 19.98], [0.04, 5.49, 20.98], [7.12, 4.1, 21.22], [-0.8, 4.23, 22.04], [1.5, 5.4, 22.07], [-0.77, 6.85, 22.22], [-2.39, 6.87, 21.48], [4.75, 2.74, 6.8], [5.55, 1.27, 6.99], [5.62, 4.17, 6.99], [7.82, 2.78, 6.99], [7.12, 1.37, 7.88], [2.37, 4.11, 8.14], [6.39, 0.09, 9.14], [8.6, 1.37, 9.14], [6.38, 2.65, 9.14], [4.75, 2.74, 10.02], [7.12, 1.37, 10.47], [5.48, 4.0, 11.32], [3.29, 2.74, 11.32], [5.48, 1.48, 11.32], [7.12, 4.11, 12.16], [4.75, 2.74, 12.64], [6.4, 2.85, 13.48], [3.83, 4.11, 13.48], [8.77, 1.26, 13.48], [7.12, 1.37, 14.32], [4.75, 0.0, 14.8], [7.85, 2.63, 15.64], [5.67, 1.37, 15.64], [7.85, 0.11, 15.64], [4.75, 2.74, 16.47], [7.12, 1.37, 16.96], [4.02, 1.48, 17.79], [6.2, 2.74, 17.79], [4.02, 4.0, 17.79], [7.11, 4.07, 18.61], [4.73, 2.74, 19.13], [5.47, 1.25, 20.0], [5.67, 4.12, 19.96], [-1.65, 2.86, 19.94], [7.13, 1.35, 20.98], [4.77, 0.02, 21.34], [6.34, 0.06, 22.2], [8.63, 1.29, 22.1], [6.48, 2.7, 22.13], [4.81, 2.82, 22.63], [2.38, 6.86, 6.8], [3.18, 5.38, 6.99], [8.0, 0.06, 6.99], [5.45, 6.89, 6.99], [4.75, 5.48, 7.88], [0.0, 8.23, 8.14], [4.01, 4.2, 9.14], [6.23, 5.48, 9.14], [4.01, 6.76, 9.14], [2.37, 6.85, 10.02], [4.75, 5.48, 10.47], [3.1, 8.11, 11.32], [0.92, 6.85, 11.32], [3.1, 5.6, 11.32], [4.75, 8.23, 12.16], [2.37, 6.85, 12.64], [4.02, 6.97, 13.48], [1.45, 8.23, 13.48], [6.4, 5.37, 13.48], [4.75, 5.48, 14.32], [2.37, 4.11, 14.8], [5.48, 6.74, 15.64], [3.29, 5.48, 15.64], [5.48, 4.22, 15.64], [2.37, 6.85, 16.47], [4.75, 5.48, 16.96], [1.65, 5.6, 17.79], [3.83, 6.85, 17.79], [1.65, 8.11, 17.79], [9.47, 0.04, 18.62], [2.37, 6.84, 19.12], [3.13, 5.38, 19.94], [3.3, 8.21, 19.96], [-3.88, 6.91, 20.07], [4.73, 5.45, 20.96], [2.36, 4.1, 21.2], [3.94, 4.23, 22.08], [6.29, 5.45, 22.17], [4.07, 6.79, 22.07], [2.43, 6.76, 22.62], [-1.91, 6.7, 33.52], [2.16, 0.43, 32.21], [4.2, 0.04, 30.83], [2.13, 0.35, 27.41], [-0.61, 8.19, 26.06], [-1.84, 6.65, 24.63], [0.13, 0.83, 33.52], [-0.55, 2.78, 32.21], [1.49, 2.39, 30.83], [-0.51, 2.78, 27.39], [1.49, 2.35, 26.12], [0.12, 0.75, 24.68], [4.2, 5.53, 33.52], [3.52, 7.48, 32.21], [-3.94, 7.09, 30.83], [3.6, 7.42, 27.41], [-3.89, 7.0, 25.89], [4.26, 5.41, 24.62], [6.91, 3.18, 33.52], [6.23, 5.13, 32.21], [-1.23, 4.74, 30.83], [6.28, 5.1, 27.35], [-1.19, 4.77, 25.94], [7.0, 3.11, 24.68], [1.49, 7.88, 33.52], [5.55, 1.61, 32.21], [7.59, 1.22, 30.83], [5.59, 1.61, 27.51], [7.63, 1.2, 26.06], [1.46, 7.95, 24.91], [0.81, 4.35, 33.52], [0.12, 6.31, 32.21], [2.16, 5.92, 30.83], [0.11, 6.27, 27.46], [2.17, 5.89, 26.24], [0.91, 4.4, 24.75], [3.52, 2.0, 33.52], [2.84, 3.96, 32.21], [4.88, 3.57, 30.83], [2.87, 3.93, 27.49], [4.89, 3.52, 26.22], [3.48, 1.92, 24.89]], "relaxed_positions_A": [[0.0, 2.74, 6.8], [0.8, 1.27, 6.99], [0.87, 4.17, 6.99], [3.07, 2.78, 6.99], [2.37, 1.37, 7.88], [7.12, 4.11, 8.14], [1.64, 0.09, 9.14], [3.85, 1.37, 9.14], [1.63, 2.65, 9.14], [0.0, 2.74, 10.02], [2.37, 1.37, 10.47], [0.73, 4.0, 11.32], [-1.45, 2.74, 11.32], [0.73, 1.48, 11.32], [2.37, 4.11, 12.16], [0.0, 2.74, 12.64], [1.65, 2.85, 13.48], [-0.92, 4.11, 13.48], [4.02, 1.26, 13.48], [2.37, 1.37, 14.32], [0.0, 0.0, 14.8], [3.1, 2.63, 15.64], [0.92, 1.37, 15.64], [3.1, 0.11, 15.64], [0.0, 2.74, 16.47], [2.37, 1.37, 16.96], [-0.73, 1.48, 17.79], [1.45, 2.74, 17.79], [-0.73, 4.0, 17.79], [2.37, 4.11, 18.64], [0.01, 2.75, 19.14], [0.74, 1.25, 19.97], [0.91, 4.14, 19.93], [3.09, 2.82, 19.97], [2.35, 1.43, 21.06], [9.49, 0.01, 21.25], [1.57, 0.07, 22.19], [3.89, 1.37, 22.17], [1.62, 2.73, 22.13], [-0.08, 2.76, 22.68], [-2.37, 6.86, 6.8], [-1.57, 5.38, 6.99], [3.25, 0.06, 6.99], [0.7, 6.89, 6.99], [0.0, 5.48, 7.88], [4.75, 8.23, 8.14], [-0.74, 4.2, 9.14], [1.48, 5.48, 9.14], [-0.74, 6.76, 9.14], [-2.37, 6.85, 10.02], [-0.0, 5.48, 10.47], [-1.65, 8.11, 11.32], [-3.83, 6.85, 11.32], [-1.65, 5.6, 11.32], [0.0, 8.23, 12.16], [-2.37, 6.85, 12.64], [-0.73, 6.97, 13.48], [-3.29, 8.23, 13.48], [1.65, 5.37, 13.48], [0.0, 5.48, 14.32], [-2.37, 4.11, 14.8], [0.73, 6.74, 15.64], [-1.45, 5.48, 15.64], [0.73, 4.22, 15.64], [-2.37, 6.85, 16.47], [0.0, 5.48, 16.96], [-3.1, 5.6, 17.79], [-0.92, 6.85, 17.79], [-3.1, 8.11, 17.79], [4.79, 0.0, 18.67], [-2.37, 6.86, 18.98], [-1.66, 5.52, 20.06], [-1.56, 8.15, 20.1], [0.72, 6.97, 19.98], [0.05, 5.49, 21.0], [7.13, 4.1, 21.24], [-0.78, 4.22, 22.04], [1.5, 5.42, 22.09], [-0.76, 6.84, 22.21], [-2.39, 6.86, 21.51], [4.75, 2.74, 6.8], [5.55, 1.27, 6.99], [5.62, 4.17, 6.99], [7.82, 2.78, 6.99], [7.12, 1.37, 7.88], [2.37, 4.11, 8.14], [6.39, 0.09, 9.14], [8.6, 1.37, 9.14], [6.38, 2.65, 9.14], [4.75, 2.74, 10.02], [7.12, 1.37, 10.47], [5.48, 4.0, 11.32], [3.29, 2.74, 11.32], [5.48, 1.48, 11.32], [7.12, 4.11, 12.16], [4.75, 2.74, 12.64], [6.4, 2.85, 13.48], [3.83, 4.11, 13.48], [8.77, 1.26, 13.48], [7.12, 1.37, 14.32], [4.75, 0.0, 14.8], [7.85, 2.63, 15.64], [5.67, 1.37, 15.64], [7.85, 0.11, 15.64], [4.75, 2.74, 16.47], [7.12, 1.37, 16.96], [4.02, 1.48, 17.79], [6.2, 2.74, 17.79], [4.02, 4.0, 17.79], [7.11, 4.07, 18.63], [4.74, 2.74, 19.14], [5.47, 1.25, 19.99], [5.67, 4.12, 19.96], [-1.65, 2.86, 19.95], [7.14, 1.34, 21.0], [4.77, 0.02, 21.34], [6.34, 0.06, 22.19], [8.64, 1.28, 22.12], [6.47, 2.69, 22.12], [4.81, 2.81, 22.67], [2.38, 6.86, 6.8], [3.18, 5.38, 6.99], [8.0, 0.06, 6.99], [5.45, 6.89, 6.99], [4.75, 5.48, 7.88], [0.0, 8.23, 8.14], [4.01, 4.2, 9.14], [6.23, 5.48, 9.14], [4.01, 6.76, 9.14], [2.37, 6.85, 10.02], [4.75, 5.48, 10.47], [3.1, 8.11, 11.32], [0.92, 6.85, 11.32], [3.1, 5.6, 11.32], [4.75, 8.23, 12.16], [2.37, 6.85, 12.64], [4.02, 6.97, 13.48], [1.45, 8.23, 13.48], [6.4, 5.37, 13.48], [4.75, 5.48, 14.32], [2.37, 4.11, 14.8], [5.48, 6.74, 15.64], [3.29, 5.48, 15.64], [5.48, 4.22, 15.64], [2.37, 6.85, 16.47], [4.75, 5.48, 16.96], [1.65, 5.6, 17.79], [3.83, 6.85, 17.79], [1.65, 8.11, 17.79], [9.48, 0.03, 18.64], [2.37, 6.84, 19.14], [3.13, 5.37, 19.94], [3.3, 8.22, 19.95], [-3.88, 6.92, 20.05], [4.73, 5.44, 20.98], [2.36, 4.1, 21.22], [3.93, 4.22, 22.1], [6.29, 5.44, 22.17], [4.07, 6.79, 22.04], [2.45, 6.78, 22.67], [-2.01, 6.63, 33.53], [2.06, 0.37, 32.22], [4.1, -0.03, 30.84], [2.03, 0.38, 27.45], [-0.7, 8.22, 26.08], [-1.95, 6.66, 24.7], [0.03, 0.76, 33.53], [-0.66, 2.72, 32.22], [1.38, 2.32, 30.84], [-0.59, 2.78, 27.46], [1.4, 2.38, 26.15], [-0.02, 0.74, 24.73], [4.1, 5.46, 33.53], [3.41, 7.42, 32.22], [-4.04, 7.02, 30.84], [3.48, 7.42, 27.49], [-4.01, 7.02, 25.95], [4.17, 5.4, 24.71], [6.81, 3.11, 33.53], [6.13, 5.07, 32.22], [-1.33, 4.67, 30.84], [6.18, 5.09, 27.43], [-1.3, 4.8, 26.0], [6.91, 3.11, 24.76], [1.38, 7.81, 33.53], [5.45, 1.54, 32.22], [7.49, 1.15, 30.84], [5.47, 1.63, 27.55], [7.52, 1.19, 26.11], [1.37, 7.96, 24.94], [0.7, 4.28, 33.53], [0.02, 6.24, 32.22], [2.06, 5.85, 30.84], [0.03, 6.3, 27.51], [2.06, 5.89, 26.27], [0.81, 4.44, 24.81], [3.42, 1.93, 33.53], [2.74, 3.89, 32.22], [4.78, 3.5, 30.84], [2.77, 3.94, 27.52], [4.8, 3.52, 26.26], [3.36, 1.93, 24.9]], "largest_force_eV_per_A": 0.064}, "notes_on_the_results": {"warnings": ["The joined cell has rearranged, moving an atom of Al in Al₂O₃ by 1.4 Å, and another search could end elsewhere."]}, "run_times": ["structure search with the learned potential PET-MAD and D3 (202 atoms): 534 s on 16 vCPUs (AMD EPYC).", "r²SCAN+rVV10 potentials and edges of a bulk crystal in our DFT code (10 atoms): 8 s on 16 vCPUs (AMD EPYC).", "HSE06 band edges of a bulk crystal in our DFT code (10 atoms): 20 s on 16 vCPUs (Intel Xeon).", "r²SCAN+rVV10 relaxation of a slab in our DFT code, 2 runs (42 to 202 atoms): 110 to 1,719 s each on 16 vCPUs (AMD EPYC, Intel Xeon).", "r²SCAN+rVV10 single point of a slab in our DFT code, 2 runs (42 to 202 atoms): 62 to 1,516 s each on 16 vCPUs (AMD EPYC, Intel Xeon).", "r²SCAN+rVV10 relaxation of a slab in our DFT code (160 atoms): 98 s on 16 vCPUs (Intel Xeon).", "r²SCAN+rVV10 single point of a slab in our DFT code (160 atoms): 94 s on 16 vCPUs (AMD EPYC)."]}